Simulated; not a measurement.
{"formula": "Lu3TaO7", "space_group": "P-1", "property": "infrared spectrum", "method": {"name": "r²SCAN, from the harmonic vibrations at Γ and the Born charges", "program": "dft", "known_error": "In our tests of r²SCAN on 200 measured infrared and Raman lines of 41 crystals, half of the frequencies were within 1.6% and nine in ten within 7%, soft ones worst, but no intensity was compared with a measurement."}, "notes": ["By symmetry, the optical modes are 30Ag, seen in Raman spectra alone; and 33Au, seen in infrared spectra alone.", "Only a few kinds of bond are examined in naming a mode's motion, so it may also stretch others.", "The lines are at their harmonic, transverse frequencies. Stability away from Γ wasn't calculated. Intensities are areas, averaged over directions and for a mole of the formula as it's written. A relative one has the largest as 100, and is null where symmetry forbids the line. Only the main shares of the kinetic energy are given.", "The values leave out spin–orbit coupling.", "The remaining notes are on the crystal's structure and ground state.", "In a wide-gap oxide of Ti, V, Nb, Ta, Mo or W, the gap in r²SCAN is typically 0 to 15% below the measured edge of absorption, by our tests.", "With spin–orbit coupling a gap in r²SCAN is usually too narrow, so it needn't be nearer the real one than the gap without."], "caution": "Some of these results are doubtful; see the notes after them.", "values": {"infrared_active_lines": 33, "strongest_line_cm-1": 267, "its_intensity_km_per_mol": 1101, "total_intensity_km_per_mol": 11429, "highest_polar_longitudinal_frequency_cm-1": 770, "lines": [{"frequency_cm-1": 56, "symmetry": "Au", "relative_intensity": 4, "raman_active": false, "kinetic_energy": "Lu 54%, Ta 32%"}, {"frequency_cm-1": 64, "symmetry": "Au", "relative_intensity": 8, "raman_active": false, "kinetic_energy": "Lu 61%, Ta 25%"}, {"frequency_cm-1": 83, "symmetry": "Ag", "relative_intensity": null, "raman_active": true, "kinetic_energy": "Lu 96%"}, {"frequency_cm-1": 86, "symmetry": "Au", "relative_intensity": 2, "raman_active": false, "kinetic_energy": "Lu 61%, Ta 36%"}, {"frequency_cm-1": 88, "symmetry": "Ag", "relative_intensity": null, "raman_active": true, "kinetic_energy": "Lu 98%"}, {"frequency_cm-1": 98, "symmetry": "Au", "relative_intensity": 5, "raman_active": false, "kinetic_energy": "Lu 80%"}, {"frequency_cm-1": 104, "symmetry": "Au", "relative_intensity": 0, "raman_active": false, "kinetic_energy": "Lu 81%"}, {"frequency_cm-1": 110, "symmetry": "Ag", "relative_intensity": null, "raman_active": true, "kinetic_energy": "Lu 89%"}, {"frequency_cm-1": 120, "symmetry": "Ag", "relative_intensity": null, "raman_active": true, "kinetic_energy": "Lu 95%"}, {"frequency_cm-1": 122, "symmetry": "Ag", "relative_intensity": null, "raman_active": true, "kinetic_energy": "Lu 78%, O 22%"}, {"frequency_cm-1": 126, "symmetry": "Au", "relative_intensity": 24, "raman_active": false, "kinetic_energy": "Ta 40%, O 38%, Lu 21%"}, {"frequency_cm-1": 130, "symmetry": "Ag", "relative_intensity": null, "raman_active": true, "kinetic_energy": "Lu 69%, O 31%"}, {"frequency_cm-1": 131, "symmetry": "Au", "relative_intensity": 11, "raman_active": false, "kinetic_energy": "Lu 67%, O 17%, Ta 16%"}, {"frequency_cm-1": 132, "symmetry": "Au", "relative_intensity": 24, "raman_active": false, "kinetic_energy": "Ta 49%, Lu 30%, O 20%"}, {"frequency_cm-1": 145, "symmetry": "Ag", "relative_intensity": null, "raman_active": true, "kinetic_energy": "Lu 64%, O 36%"}, {"frequency_cm-1": 155, "symmetry": "Au", "relative_intensity": 29, "raman_active": false, "kinetic_energy": "Lu 51%, Ta 36%"}, {"frequency_cm-1": 164, "symmetry": "Ag", "relative_intensity": null, "raman_active": true, "kinetic_energy": "Lu 96%"}, {"frequency_cm-1": 167, "symmetry": "Au", "relative_intensity": 9, "raman_active": false, "kinetic_energy": "Ta 46%, Lu 30%, O 24%"}, {"frequency_cm-1": 172, "symmetry": "Ag", "relative_intensity": null, "raman_active": true, "kinetic_energy": "Lu 92%"}, {"frequency_cm-1": 181, "symmetry": "Au", "relative_intensity": 0, "raman_active": false, "kinetic_energy": "Lu 45%, Ta 42%"}, {"frequency_cm-1": 196, "symmetry": "Ag", "relative_intensity": null, "raman_active": true, "kinetic_energy": "Lu 92%"}, {"frequency_cm-1": 204, "symmetry": "Au", "relative_intensity": 44, "raman_active": false, "kinetic_energy": "O 41%, Lu 33%, Ta 26%"}, {"frequency_cm-1": 213, "symmetry": "Au", "relative_intensity": 77, "raman_active": false, "kinetic_energy": "O 56%, Lu 29%, Ta 15%"}, {"frequency_cm-1": 237, "symmetry": "Au", "relative_intensity": 17, "raman_active": false, "kinetic_energy": "O 70%, Ta 19%"}, {"frequency_cm-1": 255, "symmetry": "Au", "relative_intensity": 55, "raman_active": false, "kinetic_energy": "O 65%, Ta 25%"}, {"frequency_cm-1": 255, "symmetry": "Ag", "relative_intensity": null, "raman_active": true, "kinetic_energy": "O 93%"}, {"frequency_cm-1": 267, "symmetry": "Au", "relative_intensity": 100, "raman_active": false, "kinetic_energy": "O 86%"}, {"frequency_cm-1": 282, "symmetry": "Ag", "relative_intensity": null, "raman_active": true, "kinetic_energy": "O 97%"}, {"frequency_cm-1": 292, "symmetry": "Au", "relative_intensity": 79, "raman_active": false, "kinetic_energy": "O 81%"}, {"frequency_cm-1": 295, "symmetry": "Au", "relative_intensity": 15, "raman_active": false, "kinetic_energy": "O 71%, Ta 27%"}, {"frequency_cm-1": 296, "symmetry": "Ag", "relative_intensity": null, "raman_active": true, "kinetic_energy": "O 95%"}, {"frequency_cm-1": 303, "symmetry": "Au", "relative_intensity": 77, "raman_active": false, "kinetic_energy": "O 86%"}, {"frequency_cm-1": 306, "symmetry": "Ag", "relative_intensity": null, "raman_active": true, "kinetic_energy": "O 99%"}, {"frequency_cm-1": 337, "symmetry": "Au", "relative_intensity": 81, "raman_active": false, "kinetic_energy": "O 87%"}, {"frequency_cm-1": 351, "symmetry": "Ag", "relative_intensity": null, "raman_active": true, "kinetic_energy": "O 98%"}, {"frequency_cm-1": 357, "symmetry": "Au", "relative_intensity": 28, "raman_active": false, "kinetic_energy": "O 93%"}, {"frequency_cm-1": 358, "symmetry": "Au", "relative_intensity": 21, "raman_active": false, "kinetic_energy": "O 97%"}, {"frequency_cm-1": 363, "symmetry": "Ag", "relative_intensity": null, "raman_active": true, "kinetic_energy": "O 97%"}, {"frequency_cm-1": 375, "symmetry": "Au", "relative_intensity": 4, "raman_active": false, "kinetic_energy": "O 99%"}, {"frequency_cm-1": 376, "symmetry": "Au", "relative_intensity": 79, "raman_active": false, "kinetic_energy": "O 86%"}, {"frequency_cm-1": 389, "symmetry": "Ag", "relative_intensity": null, "raman_active": true, "kinetic_energy": "O 98%"}, {"frequency_cm-1": 396, "symmetry": "Ag", "relative_intensity": null, "raman_active": true, "kinetic_energy": "O 99%"}, {"frequency_cm-1": 404, "symmetry": "Ag", "relative_intensity": null, "raman_active": true, "kinetic_energy": "O 99%"}, {"frequency_cm-1": 425, "symmetry": "Au", "relative_intensity": 11, "raman_active": false, "kinetic_energy": "O 94%"}, {"frequency_cm-1": 434, "symmetry": "Ag", "relative_intensity": null, "raman_active": true, "kinetic_energy": "O 100%"}, {"frequency_cm-1": 458, "symmetry": "Ag", "relative_intensity": null, "raman_active": true, "kinetic_energy": "O 99%"}, {"frequency_cm-1": 471, "symmetry": "Ag", "relative_intensity": null, "raman_active": true, "kinetic_energy": "O 99%"}, {"frequency_cm-1": 474, "symmetry": "Au", "relative_intensity": 39, "raman_active": false, "kinetic_energy": "O 94%"}, {"frequency_cm-1": 481, "symmetry": "Au", "relative_intensity": 21, "raman_active": false, "kinetic_energy": "O 94%", "motion": "stretches Ta–O"}, {"frequency_cm-1": 494, "symmetry": "Ag", "relative_intensity": null, "raman_active": true, "kinetic_energy": "O 99%"}, {"frequency_cm-1": 521, "symmetry": "Au", "relative_intensity": 6, "raman_active": false, "kinetic_energy": "O 97%"}, {"frequency_cm-1": 540, "symmetry": "Ag", "relative_intensity": null, "raman_active": true, "kinetic_energy": "O 99%", "motion": "stretches Ta–O"}, {"frequency_cm-1": 555, "symmetry": "Au", "relative_intensity": 23, "raman_active": false, "kinetic_energy": "O 98%", "motion": "stretches Ta–O"}, {"frequency_cm-1": 565, "symmetry": "Ag", "relative_intensity": null, "raman_active": true, "kinetic_energy": "O 99%"}, {"frequency_cm-1": 575, "symmetry": "Au", "relative_intensity": 32, "raman_active": false, "kinetic_energy": "O 98%"}, {"frequency_cm-1": 589, "symmetry": "Au", "relative_intensity": 28, "raman_active": false, "kinetic_energy": "O 98%", "motion": "stretches Ta–O"}, {"frequency_cm-1": 616, "symmetry": "Ag", "relative_intensity": null, "raman_active": true, "kinetic_energy": "O 99%"}, {"frequency_cm-1": 657, "symmetry": "Au", "relative_intensity": 23, "raman_active": false, "kinetic_energy": "O 98%"}, {"frequency_cm-1": 676, "symmetry": "Au", "relative_intensity": 59, "raman_active": false, "kinetic_energy": "O 99%", "motion": "stretches Ta–O"}, {"frequency_cm-1": 680, "symmetry": "Ag", "relative_intensity": null, "raman_active": true, "kinetic_energy": "O 100%", "motion": "stretches Ta–O"}, {"frequency_cm-1": 700, "symmetry": "Ag", "relative_intensity": null, "raman_active": true, "kinetic_energy": "O 100%", "motion": "stretches Ta–O"}, {"frequency_cm-1": 787, "symmetry": "Ag", "relative_intensity": null, "raman_active": true, "kinetic_energy": "O 100%", "motion": "stretches Ta–O"}, {"frequency_cm-1": 915, "symmetry": "Ag", "relative_intensity": null, "raman_active": true, "kinetic_energy": "O 100%", "motion": "stretches Ta–O"}]}, "structure": {"cell": {"a": 6.235, "b": 6.353, "c": 7.437, "alpha": 73.27, "beta": 89.65, "gamma": 82.18}, "sites": [["Lu", "2i", 0.2647, 0.4613, 0.3851], ["Lu", "2i", 0.2681, 0.4525, 0.8939], ["Lu", "2i", 0.4549, 0.9926, 0.7492], ["Ta", "1a", 0, 0, 0], ["Ta", "1b", 0, 0, 0.5], ["O", "2i", 0.0734, 0.6635, 0.1096], ["O", "2i", 0.0797, 0.6753, 0.5471], ["O", "2i", 0.095, 0.9513, 0.7629], ["O", "2i", 0.2939, 0.0684, 0.0204], ["O", "2i", 0.2944, 0.0735, 0.4465], ["O", "2i", 0.4448, 0.3457, 0.6659], ["O", "2i", 0.463, 0.3605, 0.1593]], "relaxed_in": "r²SCAN", "starting_structure": "a guess, made by putting other elements into another crystal's structure, and relaxing or resizing it with learned potentials"}, "ground_state": {"method": "r²SCAN", "program": "dft", "energy_above_hull_meV_per_atom": 8, "magnetic_order": "none"}, "notes_on_the_results": {"notes": ["The second strongest line, at 337 cm⁻¹, is 81% as strong as the strongest, so a small error could make them change places.", "The Born charges, as means over directions and each element's atoms, are 3.82 for Lu, 6.91 for Ta and −2.62 for O. A line's dipole needn't follow from the mean Born charges, since their principal values run from −5.11 to −1.39 for O."]}, "run_times": {"this_property": ["r²SCAN DFPT Γ-point phonons, permittivity and Born charges with their ground state (22 atoms, 36 k-points, further k-points of its own for the field's response): 79 s on 16 vCPUs (AMD EPYC)."]}}